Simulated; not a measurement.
{"formula": "Y3Ga8", "space_group": "C2/m", "property": "orbital make-up of the electronic states", "method": {"name": "r²SCAN, with Löwdin's projections of the states", "program": "our DFT code", "known_error": "In our tests on 61 crystals, our DFT code and VASP agreed within 0.05 eV on a centre and 1 point on a share nine times in ten, but another choice of orbitals often changes a share by 10 to 60% of itself, and typically moves a centre by 0.1 eV, or by 0.3 for an early metal's d and 0.7 for a metal's p."}, "notes": ["Our DFT code projects the states on free atoms' orbitals, made orthogonal by Löwdin's method, and our own script averages over energy, so counts and shares are approximate.", "A shell's centre is the mean energy of the middle 80% of its filled states, over all its element's atoms, and its marks are the means around their 10% and 90% points. Its count includes its share of the bonds, so a formally empty shell has one too.", "Energies are from the Fermi level, and states are counted down to −17 eV. A shell may have gaps between its marks, so its centre is a mean and needn't be a level. Weight in a distant band can pull a mark far out, and the centre too.", "Densities of states are of both spins, and are converged to about 5%, except beside narrow peaks and in dips. Those at the Fermi level are averaged over about 0.1 eV, so beside a steep edge they take in its tail.", "The rest of the states lies in shells that aren't named, such as most elements' outer s, or in no orbital, as between the atoms. Most metals' empty p shells aren't projected on, so their neighbours' counts and shares take in part of that weight.", "The d shell of Y is wide enough to take in part of the neighbours' states, so its weight in the filled states and at the Fermi level can be too high."], "values": {"filled_shells": {"Y 4d": {"electrons_per_atom": 2.1, "centre_eV": -2.36, "lower_mark_eV": -7.2, "upper_mark_eV": -0.4}, "Ga 4s": {"electrons_per_atom": 1.0, "centre_eV": -7.23, "lower_mark_eV": -10.3, "upper_mark_eV": -3.2}, "Ga 4p": {"electrons_per_atom": 2.2, "centre_eV": -3.48, "lower_mark_eV": -8.3, "upper_mark_eV": -1.0}}, "states_at_the_fermi_level_per_eV_per_atom": 0.23, "mean_states_per_eV_per_atom_in_ranges_from_the_fermi_level": {"−1.5 to 0 eV": 0.37, "−0.3 to 0 eV": 0.24, "0 to 0.3 eV": 0.2, "0 to 1.5 eV": 0.35}, "shares_at_the_fermi_level_percent": {"Y 4d": 53, "Ga 4p": 40, "Ga 4s": 4, "the rest": 3}, "states_at_the_fermi_level_per_eV_per_atom_of_its_element": {"Y 4d": 0.44, "Ga 4s": 0.014, "Ga 4p": 0.12}}, "structure": {"cell": {"a": 15.445, "b": 4.123, "c": 7.135, "beta": 105.63}, "sites": [["Y", "2a", 0, 0, 0], ["Y", "4i", 0.1399, 0, 0.5867], ["Ga", "4i", 0.2105, 0, 0.1589], ["Ga", "4i", 0.3473, 0, 0.7121], ["Ga", "4i", 0.36, 0, 0.0817], ["Ga", "4i", 0.4975, 0, 0.6685]], "relaxed_in": "r²SCAN", "starting_structure": "a guess, made by putting other elements into another crystal's structure, and relaxing or resizing it with learned potentials"}, "ground_state": {"method": "r²SCAN", "program": "our DFT code", "energy_above_hull_meV_per_atom": 0, "magnetic_order": "none"}, "notes_on_the_results": {"notes": ["Within 1.5 eV of the Fermi level the density of states, per eV and atom and averaged over about 0.1 eV, is highest (0.60) at +1.40 eV. Within 1.5 eV of the Fermi level it is lowest (0.15) at +0.40 eV."]}, "run_times": {"this_property": ["Our DFT code, r²SCAN single point with density of states (11 atoms, 405 k-points, 2,890-point k-mesh for the density of states): 81 s on 16 vCPUs (AMD EPYC)."]}}